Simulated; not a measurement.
{"series": "Clusters of 2 atoms on monolayer 1T-PtSe₂", "what_changes": "the metal", "about": "These values are gathered from the members' own records, and the series may have further members that aren't given here. A pair of members is compared in the methods that have both. The methods disagree on it if two put it in opposite orders, each by more than any stated margin, and it's otherwise too close to tell if one is within that margin. Signs are counted likewise. A percentage is null where the mean size is within the margin. Agreement between methods doesn't show that they're right.", "quantities": [{"quantity": "binding per atom, against lone adatoms, in eV", "methods_and_checks": ["Slab DFT in our DFT code, on the lowest flat and heaped clusters that a search with learned potentials and DFT found. Each semilocal method relaxed those, and any hybrid's or VASP's values are single points. A positive binding is a gain. One that breaks or much stretches a bond of the slab counts as reacted, and is used only where no other was found, or where most clusters react. A cluster is heaped if an atom sits on top of others, or stands over 1.2 Å above one and clearly further from the slab, so an upright one counts. Any other is called flat, and can be tilted, puckered or even three-dimensional. Either may be a saddle. This method missed our own marks against measurements. In r²SCAN+rVV10, dimers' binding on metals had a median error of 47% (0.09 eV; always guessing the measured median gives 34%), too strong in 6 of 14, with the right sign in 10 of 11 changes over 0.1 eV. Lone atoms' binding, nearly all on metals, had a median error of 26% (0.53 eV; always guessing the measured median gives 15%), too strong in 21 of 26, with the right sign in 48 of 62 changes over 0.1 eV. Whether the flat cluster of six is the lower gave the observed wetting in 50 of 59 pairs, and wrongly said 'wets' in 9 and 'does not wet' in 0, while guessing that metals alone are wetted gets 50. No nitride, silica or passivated face was among these. The search can miss a form's lowest cluster, and the slab, its mesh or a sheet's cell can be too small. A search of twice the effort from another seed, on 25 random pairs whose surface mostly stays intact, ended over 0.1 eV lower for 8 of 129 structures and as much higher for 1 (by at most 1.2 eV, or 11% of that one's binding against free atoms). It found 6 forms that the first hadn't, and missed 3. With a denser mesh (and a metal one layer thicker) or a wider sheet, the binding per atom of 12 clusters of four against free atoms moved by at most 0.09 eV (2%). Heaped less flat moved by at most 0.11 eV (10% of its mean size), but for one case whose new search missed the lowest heap, by 2.0 eV."], "members": [{"member": "Al", "note": "A reacted structure lies 0.5 eV lower in r²SCAN+rVV10. Its own record lists doubts.", "r²SCAN+rVV10": 0.09, "PBEsol": 0.09, "rev-vdW-DF2": 0.03, "HSE06+D3(BJ)": 0.19}, {"member": "Au", "r²SCAN+rVV10": 0.47, "PBEsol": 0.4, "rev-vdW-DF2": 0.4, "HSE06+D3(BJ)": 0.5}, {"member": "Bi", "note": "Its own record lists doubts.", "r²SCAN+rVV10": 0.83, "PBEsol": 0.99, "rev-vdW-DF2": 0.96, "HSE06+D3(BJ)": 0.88}, {"member": "Co", "note": "A reacted structure lies 1.8 eV lower in r²SCAN+rVV10. Its own record lists doubts.", "r²SCAN+rVV10": -0.08, "HSE06+D3(BJ)": -0.19}, {"member": "Cu", "r²SCAN+rVV10": 0.11, "PBEsol": 0.14, "rev-vdW-DF2": 0.11, "HSE06+D3(BJ)": 0.15}, {"member": "In", "note": "Its own record lists doubts.", "r²SCAN+rVV10": 0.01, "PBEsol": 0.02, "rev-vdW-DF2": -0.02, "HSE06+D3(BJ)": 0.02}, {"member": "Ir", "note": "Its flat form's atoms differ in height by 1.5 Å, so that form isn't a level layer. A reacted structure lies 1.8 eV lower in r²SCAN+rVV10. Its own record lists doubts.", "r²SCAN+rVV10": 0.75, "PBEsol": 0.73, "HSE06+D3(BJ)": 0.84}, {"member": "Mg", "r²SCAN+rVV10": -0.01, "PBEsol": 0.0, "rev-vdW-DF2": -0.02, "HSE06+D3(BJ)": 0.05}, {"member": "Mn", "note": "Its flat form's atoms differ in height by 1.4 Å, so that form isn't a level layer. A reacted structure lies 2.1 eV lower in r²SCAN+rVV10. In PBEsol its lone adatom is another, from a wider search. Its own record lists doubts.", "r²SCAN+rVV10": 0.47, "HSE06+D3(BJ)": 0.38}, {"member": "Mo", "note": "A reacted structure lies 3.5 eV lower in r²SCAN+rVV10. Its own record lists doubts.", "r²SCAN+rVV10": 0.72, "PBEsol": 0.89, "rev-vdW-DF2": 0.93, "HSE06+D3(BJ)": 0.73}, {"member": "Ni", "note": "A reacted structure lies 1.1 eV lower in r²SCAN+rVV10. Its own record lists doubts.", "r²SCAN+rVV10": 0.02, "PBEsol": -0.03, "rev-vdW-DF2": 0.06, "HSE06+D3(BJ)": 0.27}, {"member": "Pd", "note": "Its own record lists doubts.", "r²SCAN+rVV10": 0.11, "PBEsol": 0.1, "rev-vdW-DF2": 0.09, "HSE06+D3(BJ)": 0.08}, {"member": "Pt", "note": "A reacted structure lies 0.3 eV lower in r²SCAN+rVV10. Its own record lists doubts.", "r²SCAN+rVV10": 0.37, "PBEsol": 0.32, "rev-vdW-DF2": 0.3, "HSE06+D3(BJ)": 0.35}, {"member": "Re", "note": "A reacted structure lies 4.7 eV lower in r²SCAN+rVV10. Its own record lists doubts.", "r²SCAN+rVV10": 1.03, "PBEsol": 0.98, "rev-vdW-DF2": 1.05, "HSE06+D3(BJ)": 1.09}, {"member": "Rh", "note": "A reacted structure lies 1.6 eV lower in r²SCAN+rVV10. Its own record lists doubts.", "r²SCAN+rVV10": 0.16, "HSE06+D3(BJ)": 0.27}, {"member": "Ru", "note": "A reacted structure lies 1.6 eV lower in r²SCAN+rVV10. Its own record lists doubts.", "r²SCAN+rVV10": 0.06, "HSE06+D3(BJ)": 0.11}, {"member": "Sb", "note": "Its own record lists doubts.", "r²SCAN+rVV10": 1.05, "PBEsol": 1.14, "rev-vdW-DF2": 1.11, "HSE06+D3(BJ)": 1.09}, {"member": "Sn", "note": "Its own record lists doubts.", "r²SCAN+rVV10": 0.53, "PBEsol": 0.39, "rev-vdW-DF2": 0.41, "HSE06+D3(BJ)": 0.62}, {"member": "Ta", "note": "In HSE06+D3(BJ) and PBEsol a structure is from another search. The surface reacts, and a lower structure may well have been missed.", "r²SCAN+rVV10": 0.47, "PBEsol": 0.55, "rev-vdW-DF2": 0.43, "HSE06+D3(BJ)": 0.58}, {"member": "Ti", "note": "The surface reacts, and a lower structure may well have been missed.", "r²SCAN+rVV10": 0.05, "PBEsol": 0.25, "rev-vdW-DF2": 0.11, "HSE06+D3(BJ)": 0.06}, {"member": "W", "note": "The lone adatom has reacted with the surface and this cluster hasn't, so its bindings against lone adatoms include the cost of undoing that, and don't say how atoms bind when they meet on the intact surface. Its flat form's atoms differ in height by 1.6 Å, so that form isn't a level layer. A reacted structure lies 5.7 eV lower in r²SCAN+rVV10. Its own record lists doubts.", "r²SCAN+rVV10": -3.15, "PBEsol": -2.97, "rev-vdW-DF2": -3.02, "HSE06+D3(BJ)": -2.93}, {"member": "Zn", "r²SCAN+rVV10": 0.14, "PBEsol": 0.11, "rev-vdW-DF2": 0.08}]}, {"quantity": "energy per atom over the bulk metal, in eV", "methods_and_checks": ["Slab DFT in our DFT code, on the lowest flat and heaped clusters that a search with learned potentials and DFT found. Each semilocal method relaxed those, and any hybrid's or VASP's values are single points. A positive binding is a gain. One that breaks or much stretches a bond of the slab counts as reacted, and is used only where no other was found, or where most clusters react. A cluster is heaped if an atom sits on top of others, or stands over 1.2 Å above one and clearly further from the slab, so an upright one counts. Any other is called flat, and can be tilted, puckered or even three-dimensional. Either may be a saddle. This method missed our own marks against measurements. In r²SCAN+rVV10, dimers' binding on metals had a median error of 47% (0.09 eV; always guessing the measured median gives 34%), too strong in 6 of 14, with the right sign in 10 of 11 changes over 0.1 eV. Lone atoms' binding, nearly all on metals, had a median error of 26% (0.53 eV; always guessing the measured median gives 15%), too strong in 21 of 26, with the right sign in 48 of 62 changes over 0.1 eV. Whether the flat cluster of six is the lower gave the observed wetting in 50 of 59 pairs, and wrongly said 'wets' in 9 and 'does not wet' in 0, while guessing that metals alone are wetted gets 50. No nitride, silica or passivated face was among these. The search can miss a form's lowest cluster, and the slab, its mesh or a sheet's cell can be too small. A search of twice the effort from another seed, on 25 random pairs whose surface mostly stays intact, ended over 0.1 eV lower for 8 of 129 structures and as much higher for 1 (by at most 1.2 eV, or 11% of that one's binding against free atoms). It found 6 forms that the first hadn't, and missed 3. With a denser mesh (and a metal one layer thicker) or a wider sheet, the binding per atom of 12 clusters of four against free atoms moved by at most 0.09 eV (2%). Heaped less flat moved by at most 0.11 eV (10% of its mean size), but for one case whose new search missed the lowest heap, by 2.0 eV."], "members": [{"member": "Al", "note": "A reacted structure lies 0.5 eV lower in r²SCAN+rVV10. Its own record lists doubts.", "r²SCAN+rVV10": 1.63, "PBEsol": 1.47, "rev-vdW-DF2": 1.28}, {"member": "Au", "r²SCAN+rVV10": 1.8, "PBEsol": 1.64, "rev-vdW-DF2": 1.5}, {"member": "Co", "note": "A reacted structure lies 1.8 eV lower in r²SCAN+rVV10. Its own record lists doubts.", "r²SCAN+rVV10": 2.45, "PBEsol": 2.6, "rev-vdW-DF2": 2.51}, {"member": "Cu", "r²SCAN+rVV10": 1.89, "PBEsol": 1.77, "rev-vdW-DF2": 1.66}, {"member": "Ir", "note": "Its flat form's atoms differ in height by 1.5 Å, so that form isn't a level layer. A reacted structure lies 1.8 eV lower in r²SCAN+rVV10. Its own record lists doubts.", "r²SCAN+rVV10": 3.94, "PBEsol": 3.89}, {"member": "Mg", "r²SCAN+rVV10": 0.83, "PBEsol": 0.76, "rev-vdW-DF2": 0.59}, {"member": "Mo", "note": "A reacted structure lies 3.5 eV lower in r²SCAN+rVV10. Its own record lists doubts.", "r²SCAN+rVV10": 3.64, "PBEsol": 3.71, "rev-vdW-DF2": 3.51}, {"member": "Ni", "note": "A reacted structure lies 1.1 eV lower in r²SCAN+rVV10. Its own record lists doubts.", "r²SCAN+rVV10": 2.11, "PBEsol": 1.92, "rev-vdW-DF2": 1.87}, {"member": "Pd", "note": "Its own record lists doubts.", "r²SCAN+rVV10": 1.62, "PBEsol": 1.51, "rev-vdW-DF2": 1.48}, {"member": "Pt", "note": "A reacted structure lies 0.3 eV lower in r²SCAN+rVV10. Its own record lists doubts.", "r²SCAN+rVV10": 2.62, "PBEsol": 2.43, "rev-vdW-DF2": 2.39}, {"member": "Re", "note": "A reacted structure lies 4.7 eV lower in r²SCAN+rVV10. Its own record lists doubts.", "r²SCAN+rVV10": 4.74, "PBEsol": 4.79, "rev-vdW-DF2": 4.53}, {"member": "Rh", "note": "A reacted structure lies 1.6 eV lower in r²SCAN+rVV10. Its own record lists doubts.", "r²SCAN+rVV10": 2.62}, {"member": "Ru", "note": "A reacted structure lies 1.6 eV lower in r²SCAN+rVV10. Its own record lists doubts.", "r²SCAN+rVV10": 3.58}, {"member": "Ta", "note": "In HSE06+D3(BJ) and PBEsol a structure is from another search. The surface reacts, and a lower structure may well have been missed.", "r²SCAN+rVV10": 0.34, "PBEsol": 0.5, "rev-vdW-DF2": 0.36}, {"member": "Ti", "note": "The surface reacts, and a lower structure may well have been missed.", "r²SCAN+rVV10": -0.79, "PBEsol": -0.63, "rev-vdW-DF2": -0.74}, {"member": "W", "note": "Its flat form's atoms differ in height by 1.6 Å, so that form isn't a level layer. A reacted structure lies 5.7 eV lower in r²SCAN+rVV10. Its own record lists doubts.", "r²SCAN+rVV10": 4.95, "PBEsol": 4.92, "rev-vdW-DF2": 4.69}, {"member": "Zn", "r²SCAN+rVV10": 1.21, "PBEsol": 1.11, "rev-vdW-DF2": 0.84}], "agreement": {"margin": 0.04, "all methods": {"on_each_member's_sign": {"agree": 15, "disagree": 0}, "on_each_pair's_order": {"agree": 102, "disagree": 1, "too_close_to_tell": 2}}, "PBEsol against r²SCAN+rVV10": {"on_each_member's_sign": {"agree": 15, "disagree": 0}, "on_each_pair's_order": {"agree": 103, "disagree": 1, "too_close_to_tell": 1}, "mean_difference": -0.0393, "mean_absolute_difference_as_percent_of_the_mean_size": 5.1, "mean_absolute_difference_in_changes_between_members_as_percent_of_their_mean_size": 8.0}, "rev-vdW-DF2 against r²SCAN+rVV10": {"on_each_member's_sign": {"agree": 14, "disagree": 0}, "on_each_pair's_order": {"agree": 88, "disagree": 1, "too_close_to_tell": 2}, "mean_difference": -0.184, "mean_absolute_difference_as_percent_of_the_mean_size": 9.2, "mean_absolute_difference_in_changes_between_members_as_percent_of_their_mean_size": 8.8}}}, {"quantity": "heaped less flat, for the whole cluster (positive if flat is lower), in eV", "methods_and_checks": ["Slab DFT in our DFT code, on the lowest flat and heaped clusters that a search with learned potentials and DFT found. Each semilocal method relaxed those, and any hybrid's or VASP's values are single points. A positive binding is a gain. One that breaks or much stretches a bond of the slab counts as reacted, and is used only where no other was found, or where most clusters react. A cluster is heaped if an atom sits on top of others, or stands over 1.2 Å above one and clearly further from the slab, so an upright one counts. Any other is called flat, and can be tilted, puckered or even three-dimensional. Either may be a saddle. This method missed our own marks against measurements. In r²SCAN+rVV10, dimers' binding on metals had a median error of 47% (0.09 eV; always guessing the measured median gives 34%), too strong in 6 of 14, with the right sign in 10 of 11 changes over 0.1 eV. Lone atoms' binding, nearly all on metals, had a median error of 26% (0.53 eV; always guessing the measured median gives 15%), too strong in 21 of 26, with the right sign in 48 of 62 changes over 0.1 eV. Whether the flat cluster of six is the lower gave the observed wetting in 50 of 59 pairs, and wrongly said 'wets' in 9 and 'does not wet' in 0, while guessing that metals alone are wetted gets 50. No nitride, silica or passivated face was among these. The search can miss a form's lowest cluster, and the slab, its mesh or a sheet's cell can be too small. A search of twice the effort from another seed, on 25 random pairs whose surface mostly stays intact, ended over 0.1 eV lower for 8 of 129 structures and as much higher for 1 (by at most 1.2 eV, or 11% of that one's binding against free atoms). It found 6 forms that the first hadn't, and missed 3. With a denser mesh (and a metal one layer thicker) or a wider sheet, the binding per atom of 12 clusters of four against free atoms moved by at most 0.09 eV (2%). Heaped less flat moved by at most 0.11 eV (10% of its mean size), but for one case whose new search missed the lowest heap, by 2.0 eV."], "members": [{"member": "Au", "r²SCAN+rVV10": 0.01, "PBEsol": 0.11, "rev-vdW-DF2": -0.04, "HSE06+D3(BJ)": 0.02}, {"member": "Bi", "note": "Its own record lists doubts.", "r²SCAN+rVV10": 0.25, "PBEsol": 0.32, "rev-vdW-DF2": 0.27, "HSE06+D3(BJ)": 0.41}, {"member": "Co", "note": "A reacted structure lies 1.8 eV lower in r²SCAN+rVV10. Its own record lists doubts.", "r²SCAN+rVV10": 0.59, "PBEsol": 0.76, "rev-vdW-DF2": 0.45, "HSE06+D3(BJ)": 0.6}, {"member": "Cu", "r²SCAN+rVV10": 0.53, "PBEsol": 0.53, "rev-vdW-DF2": 0.29, "HSE06+D3(BJ)": 0.49}, {"member": "Ir", "note": "Its flat form's atoms differ in height by 1.5 Å, so that form isn't a level layer. A reacted structure lies 1.8 eV lower in r²SCAN+rVV10. Its own record lists doubts.", "r²SCAN+rVV10": 0.19, "HSE06+D3(BJ)": 0.32}, {"member": "Mg", "r²SCAN+rVV10": 0.44, "PBEsol": 0.54, "rev-vdW-DF2": 0.41, "HSE06+D3(BJ)": 0.52}, {"member": "Mn", "note": "Its flat form's atoms differ in height by 1.4 Å, so that form isn't a level layer. A reacted structure lies 2.1 eV lower in r²SCAN+rVV10. In PBEsol its lone adatom is another, from a wider search. Its own record lists doubts.", "r²SCAN+rVV10": 1.76, "HSE06+D3(BJ)": 1.19}, {"member": "Mo", "note": "A reacted structure lies 3.5 eV lower in r²SCAN+rVV10. Its own record lists doubts.", "r²SCAN+rVV10": 0.38, "PBEsol": 0.54, "rev-vdW-DF2": 0.5, "HSE06+D3(BJ)": 0.48}, {"member": "Ni", "note": "A reacted structure lies 1.1 eV lower in r²SCAN+rVV10. Its own record lists doubts.", "r²SCAN+rVV10": 0.83, "PBEsol": 0.91, "HSE06+D3(BJ)": 0.51}, {"member": "Pt", "note": "A reacted structure lies 0.3 eV lower in r²SCAN+rVV10. Its own record lists doubts.", "r²SCAN+rVV10": 1.04, "PBEsol": 1.34, "rev-vdW-DF2": 1.03, "HSE06+D3(BJ)": 1.42}, {"member": "Re", "note": "A reacted structure lies 4.7 eV lower in r²SCAN+rVV10. Its own record lists doubts.", "r²SCAN+rVV10": -0.38, "PBEsol": -0.12, "rev-vdW-DF2": -0.14, "HSE06+D3(BJ)": -0.5}, {"member": "Rh", "note": "A reacted structure lies 1.6 eV lower in r²SCAN+rVV10. Its own record lists doubts.", "r²SCAN+rVV10": 1.39, "HSE06+D3(BJ)": 1.36}, {"member": "Ru", "note": "A reacted structure lies 1.6 eV lower in r²SCAN+rVV10. Its own record lists doubts.", "r²SCAN+rVV10": 0.53, "HSE06+D3(BJ)": 0.8}, {"member": "Sb", "note": "Its own record lists doubts.", "r²SCAN+rVV10": 0.22, "PBEsol": 0.3, "rev-vdW-DF2": 0.23, "HSE06+D3(BJ)": 0.36}, {"member": "Sn", "note": "Its own record lists doubts.", "r²SCAN+rVV10": 0.86, "PBEsol": 0.92, "rev-vdW-DF2": 0.94, "HSE06+D3(BJ)": 1.04}, {"member": "W", "note": "Its flat form's atoms differ in height by 1.6 Å, so that form isn't a level layer. A reacted structure lies 5.7 eV lower in r²SCAN+rVV10. Its own record lists doubts.", "r²SCAN+rVV10": 0.5, "PBEsol": 0.45, "rev-vdW-DF2": 0.38, "HSE06+D3(BJ)": 0.79}, {"member": "Zn", "r²SCAN+rVV10": 0.32, "PBEsol": 0.31, "rev-vdW-DF2": 0.21, "HSE06+D3(BJ)": 0.32}], "agreement": {"margin": 0.05, "all methods": {"on_each_member's_sign": {"agree": 16, "disagree": 0, "too_close_to_tell": 1}, "on_each_pair's_order": {"agree": 108, "disagree": 15, "too_close_to_tell": 13}}, "HSE06+D3(BJ) against r²SCAN+rVV10": {"on_each_member's_sign": {"agree": 16, "disagree": 0, "too_close_to_tell": 1}, "on_each_pair's_order": {"agree": 113, "disagree": 9, "too_close_to_tell": 14}, "mean_difference": 0.0394, "mean_absolute_difference_as_percent_of_the_mean_size": 27.7, "mean_absolute_difference_in_changes_between_members_as_percent_of_their_mean_size": 43.6}, "PBEsol against r²SCAN+rVV10": {"on_each_member's_sign": {"agree": 12, "disagree": 0, "too_close_to_tell": 1}, "on_each_pair's_order": {"agree": 68, "disagree": 2, "too_close_to_tell": 8}, "mean_difference": 0.102, "mean_absolute_difference_as_percent_of_the_mean_size": 22.7, "mean_absolute_difference_in_changes_between_members_as_percent_of_their_mean_size": 26.9}, "rev-vdW-DF2 against r²SCAN+rVV10": {"on_each_member's_sign": {"agree": 11, "disagree": 0, "too_close_to_tell": 1}, "on_each_pair's_order": {"agree": 54, "disagree": 5, "too_close_to_tell": 7}, "mean_difference": -0.0192, "mean_absolute_difference_as_percent_of_the_mean_size": 21.2, "mean_absolute_difference_in_changes_between_members_as_percent_of_their_mean_size": 35.4}}}]}